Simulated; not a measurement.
{"formula": "Cs2Ge4O7", "space_group": "P-3m1", "property": "orbital make-up of the electronic states", "method": {"name": "r²SCAN, with Löwdin's projections of the states", "program": "our DFT code", "known_error": "In our tests on 61 crystals, our DFT code and VASP agreed within 0.05 eV on a centre and 1 point on a share nine times in ten, but another choice of orbitals often changes a share by 10 to 60% of itself, and typically moves a centre by 0.1 eV, or by 0.3 for an early metal's d and 0.7 for a metal's p."}, "notes": ["Our DFT code projects the states on free atoms' orbitals, made orthogonal by Löwdin's method, and our own script averages over energy, so counts and shares are approximate.", "A shell's centre is the mean energy of the middle 80% of its filled states, over all its element's atoms, and its marks are the means around their 10% and 90% points. Its count includes its share of the bonds, so a formally empty shell has one too.", "What a shell has below the lowest energy that is counted, as in the 2s bands of N, O and F, is left out, so its count can be short.", "Energies are from the valence-band top, and states are counted down to −12 eV, or −17 for Cs 5p and Ge 4s. A shell may have gaps between its marks, so its centre is a mean and needn't be a level. Weight in a distant band can pull a mark far out, and the centre too.", "The shares of the highest filled and the lowest empty state are means over any states that are degenerate with them. Those within 0.3 eV can differ, since a flatter band nearby can outweigh that state.", "The rest of the states lies in shells that aren't named, such as most elements' outer s, or in no orbital, as between the atoms. Most metals' empty p shells aren't projected on, so their neighbours' counts and shares take in part of that weight.", "The empty d shell of Cs isn't projected on, so the other atoms' shares take in part of that weight.", "These states are calculated without spin–orbit coupling, which would split Cs 5p.", "The remaining notes are on the crystal's structure and ground state.", "The gap in r²SCAN is typically 20 to 30% too narrow, by our tests."], "values": {"filled_shells": {"Cs 5p": {"electrons_per_atom": 5.9, "centre_eV": -7.43, "lower_mark_eV": -8.0, "upper_mark_eV": -6.2}, "Ge 4s": {"electrons_per_atom": 1.0, "centre_eV": -5.47, "lower_mark_eV": -9.4, "upper_mark_eV": -0.1}, "Ge 4p": {"electrons_per_atom": 1.2, "centre_eV": -3.8, "lower_mark_eV": -7.0, "upper_mark_eV": -0.2}, "O 2p": {"electrons_per_atom": 5.1, "centre_eV": -3.37, "lower_mark_eV": -7.2, "upper_mark_eV": -1.6}}, "shares_within_0.3_eV_of_the_valence_band_top_percent": {"O 2p": 38, "Ge 4s": 32, "Ge 4p": 26, "the rest": 4}, "shares_within_0.3_eV_of_the_conduction_band_bottom_percent": {"Ge 4p": 41, "Ge 4s": 16, "O 2p": 12, "the rest": 32}, "shares_of_the_highest_filled_state_percent": {"O 2p": 38, "Ge 4s": 36, "Ge 4p": 23, "the rest": 3}, "shares_of_the_lowest_empty_state_percent": {"Ge 4s": 31, "Ge 4p": 25, "O 2p": 7, "the rest": 37}}, "structure": {"cell": {"a": 5.615, "c": 8.933}, "sites": [["Cs", "2d", "1/3", "2/3", 0.401], ["Ge", "2c", 0, 0, 0.1937], ["Ge", "2d", "1/3", "2/3", 0.8597], ["O", "1a", 0, 0, 0], ["O", "6i", 0.1698, 0.8302, 0.7387]], "relaxed_in": "r²SCAN", "starting_structure": "a guess, made by putting other elements into another crystal's structure, and relaxing or resizing it with learned potentials"}, "ground_state": {"method": "r²SCAN", "program": "our DFT code", "energy_above_hull_meV_per_atom": 0, "magnetic_order": "none"}, "notes_on_the_results": {"notes": ["The highest energy at which Cs 5p holds most of the states is −6.76 eV, with no empty range between that and the next filled states."]}, "run_times": {"this_property": ["Our DFT code, r²SCAN single point with density of states (13 atoms, 75 k-points, 1,008-point k-mesh for the density of states): 19 s on 16 vCPUs (Intel Xeon)."]}}